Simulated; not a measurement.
{"property": "segregation of a dopant, solute or vacancy to a planar fault", "host": "SiC", "host_structure": "4H", "fault": "single Shockley stacking fault (3,1) on (0 0 0 1)", "guest": "interstitial Na, at a charge of +1", "series": ["Interstitials at the single Shockley stacking fault (3,1) on (0 0 0 1) in 4H-SiC"], "definition": "A segregation energy is that of the cell with the guest at a site, less that with it at the reference, 15.1 Å from the fault's middle. A negative one means that the fault binds the guest. The fault's numbers are Zhdanov's, counted towards the Si face. The cell has a uniform background of opposite charge, and no free carriers. The record is for this charge alone, which needn't be the stable one. The fault is polar: in r²SCAN an electron's potential energy steps by −0.009 eV across it, as the height rises towards the cation face. So a positive guest lies 0.009 eV higher anywhere above the fault, until free carriers screen the step. Its energies are shifted to count from the crystal on the other side, with the repeated cell's own field taken out. Every method takes r²SCAN's step, so they agree more than they otherwise would. ", "method": "r²SCAN in VASP 6.6.1, with plane waves and PAW, in a fixed periodic cell of 288 sites, in which the faults lie 30 Å apart and the guest 10.7 Å from its images. The learned potential PET-MAD, which knows no charge, relaxed 35 starts, in the empty spheres and bonds near the fault and far from it. r²SCAN relaxed every atom from 26 starts, among them the potential's lowest forms, shaken and without symmetry. It took the PAW files C, Si and Na_pv, and our own optimiser moved the atoms. Any Bader charges are critic2's, on VASP's grid, and any moments are within the PAW spheres. The plane waves had a cutoff of 500 eV, with Gaussian smearing of 0.01 eV, and energies are taken to zero width. The k-mesh was 2×2×1, shifted off Γ. Each final structure was run with and without spin, unless it had closed shells and a gap of over 0.4 eV, and the lower state kept. HSE06 and PBEsol repeated the main sites as single points on r²SCAN's structures, at 500 and 500 eV. The structures were scaled by 1.001 for PBEsol, which brings the pure host to that functional's own volume. HSE06 began from r²SCAN's spin, at the one k-point (¼, ¼, ¼) and with a coarser grid for the orbitals, and its energies add r²SCAN's change from those to its own mesh and grid. There is no spin–orbit coupling, and no vibration or temperature. Neighbours are listed out to 2.30 Å, or to 1.22 times the nearest one's distance if that is more. The clean fault's and the perfect crystal's values are from smaller cells, with their own meshes and cutoffs. VASP's warning BRMIX is harmless where it comes from starting a charged cell with neutral atoms' densities.", "known_errors": "No segregation energy has been checked against a measurement. Wider or longer cells moved ten guests' energies by 0.003 eV (3%) on average, and at most by 0.019. A search with about three times the starts, and harder shakes, changed one of 32 cases drawn at random by over 0.01 eV: an interstitial H, by 0.08. None of those guests had a lone pair. Any checks and tests that are quoted were made in another program, our DFT code, on like cells. On 33 cases in semiconductors, the two programs' segregation energies differed on average by 0.005 eV (2%) in r²SCAN and 0.004 (2%) in HSE06, and at most by 0.04 of 1.5 eV.", "segregation_energy_on_the_lowest_site_found_near_the_fault's_middle_eV": {"r2SCAN": 0.006, "HSE06": 0.007, "PBEsol": 0.007}, "agreement": "Every method is within 0.01 of zero.", "sites": [{"height_ang": 0.3, "segregation_energy_eV": {"r2SCAN": 1.445}, "r2SCAN": {"neighbours_ang": "4 C at 1.987, 3 Si at 2.319, 3 Si at 2.327", "bader_charge_e": 0.7, "gap_on_a_mesh_that_misses_the_band_edges_eV": 2.28}}, {"height_ang": -0.31, "segregation_energy_eV": {"r2SCAN": 1.829}, "r2SCAN": {"neighbours_ang": "4 Si at 2.110, 3 C at 2.207, 3 C at 2.220", "bader_charge_e": 0.7, "gap_on_a_mesh_that_misses_the_band_edges_eV": 2.23}}, {"height_ang": -2.22, "segregation_energy_eV": {"r2SCAN": 1.417, "HSE06": 1.405, "PBEsol": 1.339}, "r2SCAN": {"neighbours_ang": "4 C at 1.986, 4 Si at 2.320, 2 Si at 2.325", "bader_charge_e": 0.7, "gap_on_a_mesh_that_misses_the_band_edges_eV": 2.29}}, {"height_ang": 2.49, "segregation_energy_eV": {"r2SCAN": 0.054}, "r2SCAN": {"neighbours_ang": "3 C at 2.086, 3 Si at 2.188, 3 C at 2.368, 3 Si at 2.475", "bader_charge_e": 0.7, "gap_on_a_mesh_that_misses_the_band_edges_eV": 2.32}}, {"height_ang": -2.82, "segregation_energy_eV": {"r2SCAN": 1.798}, "r2SCAN": {"neighbours_ang": "1 Si at 2.104, 3 Si at 2.110, 3 C at 2.207, 3 C at 2.217", "bader_charge_e": 0.7, "gap_on_a_mesh_that_misses_the_band_edges_eV": 2.32}}, {"height_ang": 5.01, "segregation_energy_eV": {"r2SCAN": 0.006, "HSE06": 0.007, "PBEsol": 0.007}, "r2SCAN": {"neighbours_ang": "3 C at 2.087, 3 Si at 2.188, 3 C at 2.364, 3 Si at 2.473", "bader_charge_e": 0.7, "gap_on_a_mesh_that_misses_the_band_edges_eV": 2.48}}, {"height_ang": -12.29, "segregation_energy_eV": {"r2SCAN": 1.395}, "r2SCAN": {"neighbours_ang": "4 C at 1.986, 3 Si at 2.320, 3 Si at 2.325", "bader_charge_e": 0.7, "gap_on_a_mesh_that_misses_the_band_edges_eV": 2.63}}, {"height_ang": 12.29, "segregation_energy_eV": {"r2SCAN": 1.783}, "r2SCAN": {"neighbours_ang": "3 Si at 2.109, 1 Si at 2.112, 3 C at 2.205, 3 C at 2.217", "bader_charge_e": 0.7, "gap_on_a_mesh_that_misses_the_band_edges_eV": 2.66}}, {"height_ang": 12.89, "segregation_energy_eV": {"r2SCAN": 1.403}, "r2SCAN": {"neighbours_ang": "4 C at 1.986, 3 Si at 2.320, 3 Si at 2.326", "bader_charge_e": 0.7, "gap_on_a_mesh_that_misses_the_band_edges_eV": 2.67}}, {"height_ang": -12.89, "segregation_energy_eV": {"r2SCAN": 1.774}, "r2SCAN": {"neighbours_ang": "2 Si at 2.108, 2 Si at 2.111, 3 C at 2.205, 3 C at 2.218", "bader_charge_e": 0.7, "gap_on_a_mesh_that_misses_the_band_edges_eV": 2.63}}, {"height_ang": 15.08, "role": "the reference", "stands_at_eV": 0.009, "r2SCAN": {"neighbours_ang": "3 C at 2.087, 3 Si at 2.187, 3 C at 2.367, 3 Si at 2.474", "bader_charge_e": 0.7, "gap_on_a_mesh_that_misses_the_band_edges_eV": 2.67}}], "clean_fault_r2SCAN": {"energy_mJ_per_m2": 15.1, "expansion_along_the_normal_ang": 0.001, "volume_for_each_site_ang3": 10.32}, "perfect_crystal_r2SCAN": {"space_group": "P6_3mc (186)", "unstrained_cell_to_which_the_indices_refer": {"a_ang": 3.076, "b_ang": 3.076, "c_ang": 10.071, "alpha": 90.0, "beta": 90.0, "gamma": 120.0}, "bulk_modulus_at_fixed_shape_and_sites_GPa": 228, "unstrained_gap_on_its_own_denser_mesh_eV": 2.61}, "structures_r2SCAN": {"about": "The atoms are those nearest the guest, in Å from it, with z along the fault's normal.", "cell_ang": [[9.228, -5.328, 0.0], [0.0, 10.655, 0.0], [-1.538, -0.888, 30.214]], "at_a_height_of_5.01_ang": ["Na 0.000 0.000 0.000", "C 1.594 0.920 0.985", "C 0.001 -1.839 0.985", "C -1.593 0.920 0.985", "Si 0.001 -1.941 -1.009", "Si -1.680 0.972 -1.009", "Si 1.682 0.972 -1.008", "C -1.539 -0.888 -1.557", "C 1.542 -0.888 -1.557", "C 0.001 1.780 -1.557", "Si -1.594 -0.921 1.650", "Si 1.596 -0.921 1.650", "Si 0.001 1.842 1.651"], "at_the_reference": ["Na 0.000 0.000 0.000", "C -1.592 0.920 0.987", "C 0.000 -1.839 0.987", "C 1.593 0.920 0.987", "Si -1.681 0.972 -1.006", "Si 0.001 -1.942 -1.006", "Si 1.682 0.971 -1.006", "C -1.540 -0.889 -1.561", "C 0.001 1.779 -1.561", "C 1.541 -0.889 -1.561", "Si -1.595 -0.921 1.652", "Si 0.001 1.842 1.651", "Si 1.596 -0.921 1.651"]}, "run_times": ["r²SCAN relaxation of the perfect crystal, in VASP (8 atoms): 614 s on 16 vCPUs (AMD EPYC).", "r²SCAN relaxation of a fault, with single points of it and of the perfect crystal, in VASP, 2 runs (24 to 40 atoms): 473 to 1,213 s each on 32 vCPUs (AMD EPYC).", "a search of a guest's sites and forms on the learned potential PET-MAD (288 atoms): 423 s on 16 vCPUs (AMD EPYC).", "r²SCAN runs of the wide cell without a guest, in VASP, 2 runs (288 atoms): 993 to 6,084 s each on 32 vCPUs (AMD EPYC).", "r²SCAN relaxation and single point of a guest at one site, in VASP, 26 runs (289 atoms): 2,956 to 8,273 s each on 32 vCPUs (AMD EPYC, Intel Xeon).", "HSE06 single points on r²SCAN's structures, in VASP, 3 runs (289 atoms): 1,923 to 2,688 s each on 32 vCPUs (AMD EPYC, Intel Xeon).", "PBEsol search for the perfect crystal's volume, in VASP (8 atoms): 41 s on 16 vCPUs (AMD EPYC).", "PBEsol single points on r²SCAN's structures, in VASP, 3 runs (289 atoms): 272 to 423 s each on 32 vCPUs (AMD EPYC)."]}